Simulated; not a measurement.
{"material": "Fm-3m ScSe(100) on Cm B₄C(010)", "family": "metals on semiconductors and insulators", "design": {"substrate": "B4C", "film": "ScSe", "fit": 1}, "method": "One abrupt interface between two stoichiometric slabs in vacuum, at 0 K, with the film strained to the substrate. Indices are on the axes of each space group's standard setting. Each crystal was relaxed beforehand in r²SCAN+rVV10 in VASP. The learned potential PET-MAD ranked its faces and endings, and with D3 chose the arrangement, and but for magnetic metals and some other magnets set the film's thinning and inner displacements and each slab's far face, which DFT holds as they are. r²SCAN+rVV10 in our DFT code (PAW, 480 eV, dipole correction) relaxed up to 6 Å on each side of the interface, and the same atoms of each slab alone, for up to three pairs of endings. The values are those of the pair with the highest work of separation less the cost of its two cuts, which is the potential's less what the bare slabs gain in DFT. That pair's bare substrate is then looked up in a table, made once beforehand, of the slabs that this library's calculations relaxed for the same cut of that face. The lowest in the same cell and on the same k-mesh is taken, unless one on another mesh, or in a smaller cell that tiles this one, is clearly lower. Any with more paired anions is passed over. The table's slab is run as it stands, in this cell and on this k-mesh, and here it's 0.24 J/m² lower than the search's own. So the work of separation, the substrate's bare levels and the dipole are that slab's. The bare film is the search's own, and may not be its lowest. The field that carries the joined cell's band edges to the interface is still fitted with the search's own slab. Band edges are those of the unstrained bulk crystals in HSE06, plus any spin–orbit shift, lined up by the atoms' potentials in each slab's middle, and followed to the interface along any field there.", "check_against_measurements": {"summary": "The barriers were compared with published measurements on 249 pairs, whatever face was measured and with a pair's two barriers related by its measured gap, and were 0.45 eV off for electrons and 0.53 for holes (root mean square), with the largest misses on wide gaps. Their differences between two substrates under one metal beat predicting none, though for electrons only narrowly without the gaps of over 5 eV, but those between two metals on one substrate didn't: they were 0.44 eV off against 0.38, though 70% of those measured at 0.2 eV or more had the right sign. The works were compared with those of 62 pairs, mostly from liquid drops on ceramics or glass and then raised by 28% (the median by which the solid metals' calculated surface energies exceed their liquids' measured surface tensions), and were 0.76 J/m² too high on average, most of all on nitrides, SiC and diamond, and their differences were worse than predicting none (1.04 against 0.54 J/m²). The dipole is unchecked. Where two metals' barriers were calculated to differ by 0.65 eV or more, the measured difference was typically a third of that, so a ranking of metals is the calculation's, and may not hold in real contacts. The 25 electron barriers that were calculated at 0.6 eV or less, with 1.5 eV or more for holes, were 0.5 eV too low on average. About a fifth of the library was added after this comparison: most of its magnets, ordered alloys and semimetals, every crystal of over 24 atoms, and those with Pr, Nd or a noble gas. Eleven electron barriers with those metals, seven of them Cr's, were then 0.77 eV off, or 0.43 without Cr on BN, which was 2.2 eV too low. Three more were stopped unfinished.", "properties": {"electron barrier": {"bar": "missed, with an error in a change of substrate of 0.63 eV, against a bar of 0.40 and 1.31 for predicting no change", "least_change_taken_as_resolved": "0.65 eV"}, "hole barrier": {"bar": "missed, with an error in a change of substrate of 0.80 eV, against a bar of 0.40 and 1.71 for predicting no change", "least_change_taken_as_resolved": "0.8 eV"}}, "failed": {"a barrier's change between two metals on one substrate": "an error of 0.44 eV, against a bar of 0.40 and 0.38 for predicting no change", "work of separation": "an error in a change of 1.04 J/m², against a bar of 0.45 and 0.54 for predicting no change"}}, "known_limit": "Against measurements of liquid metals on crystals with a gap, this method's works of separation did worse than predicting no change. They are those of ideal, clean faces, and can be many times the measured ones, above all on diamond, SiC and nitrides.", "warnings": ["B₄C is a small ordered cell, which stands for a crystal whose mixed atoms are usually disordered. Its gap and band edges may differ from a random one's by a few tenths of an eV.", "Real boron carbide's gap is much narrower than any ordered cell's.", "Nothing tests how far the two crystals would react in time, or whether this interface could be grown. Other faces, endings or oxygen contents can give very different values."], "caution": "Some of these results are doubtful; see the notes after them.", "substrate": {"formula": "B4C", "space_group": "Cm", "lattice_lengths_A": [8.747, 5.592, 5.041], "face": "(010)", "cells_in_the_ending": 1, "outer_planes_before_relaxing": "B₂, B₂ at 0.5 Å, B₄C₃ at 1.4 Å, B₂ at 2.3 Å", "on_the_relaxed_bare_face": "each element's outermost atom lies at a depth of 0.0 Å for B and 1.7 Å for C", "hse06_gap_eV": 3.78, "r2scan_rvv10_gap_without_spin_orbit_coupling_eV": 3.19, "spin_orbit_coupling_included": false, "bare_ionisation_energy_eV": 6.68, "bare_electron_affinity_eV": 2.9}, "film": {"formula": "ScSe", "space_group": "Fm-3m", "lattice_lengths_A": [5.454, 5.454, 5.454], "face": "(100)", "cells_in_the_ending": 1, "outer_planes_before_relaxing": "ScSe, ScSe at 2.7 Å", "on_the_relaxed_bare_face": "each element's outermost atom lies at a depth of 0.0 Å for Se and 0.6 Å for Sc", "note": "The lattice lengths are the unstrained crystal's, and the bare levels the strained film's.", "bare_work_function_eV": 3.25}, "fit": "8 cells of ScSe(100) on 3 of B₄C(010), with [01-3] along [100], in 115.9 Å² and 350 atoms; the film is strained by +1.6% and −4.1% in the plane and +0.6% along its normal", "values": {"electron_barrier_eV": 2.29, "hole_barrier_eV": 1.5, "work_of_separation_J_per_m2": 2.27, "shortest_distance_across_A": 2.16, "interface_dipole_eV": -1.94}, "standard_errors": {}, "definitions": {"electron_barrier_eV": "The substrate's conduction edge less the Fermi level.", "hole_barrier_eV": "The Fermi level less the substrate's valence edge.", "work_of_separation_J_per_m2": "The energy to part the interface into two relaxed slabs, with the film still strained.", "shortest_distance_across_A": "The shortest distance between an atom of the substrate and one of the film.", "interface_dipole_eV": "How far joining raises the film's levels against the substrate's, from where a common vacuum level puts them."}, "search": ["the learned potential PET-MAD, with D3's dispersion, relaxed 32 placings of 2 pairs of endings, and has a work of separation of 2.55 J/m² for this one, against its own bare slabs", "B₄C ends, before relaxing and in one cell of its face, in B₂, B₂ at 0.5 Å, B₄C₃ at 1.4 Å, B₂ at 2.3 Å", "ScSe ends, before relaxing and in one cell of its face, in ScSe, ScSe at 2.7 Å"], "other_endings": ["with B₄C ending in B, B₂ at 0.5 Å, B at 1.0 Å, B₄C₃ at 1.9 Å (the cut goes through a plane of B₂, and leaves it partly filled, with B), the search's own cells rank 0.82 J/m² behind in the same DFT, and that pair was taken no further"], "bonding": "shortest distance across 2.16 Å (Se–B, the film's atom first); contacts within 1.17 times their covalent radii and 0.7 Å of both atoms' shortest: Se–B 0.9 per nm² at 2.16 Å, Sc–C 4.3 per nm² at 2.22–2.32 Å, Sc–B 21.6 per nm² at 2.25–2.92 Å", "structure": {"cell_A": [[-4.211, 7.666, 0.0], [-10.913, -7.666, 0.0], [0.0, 0.0, 43.2]], "symbols": "B B B B B B B B C C C B B B B B B B B B B B B C C C B B B B B B B B B B B B C C C B B B B B B B B B B B B C C C B B B B B B B B B B B B C C C B B B B B B B B B B B B C C C B B B B B B B B B B B B C C C B B B B B B B B B B B B C C C B B B B B B B B B B B B C C C B B B B B B B B B B B B C C C B B B B B B B B B B B B C C C B B B B B B B B B B B B C C C B B B B B B B B B B B B C C C B B B B B B B B B B B B C C C B B B B B B B B B B B B C C C B B B B B B B B B B B B C C C B B B B B B B B B B B B C C C B B B B B B B B B B B B C C C B B B B Sc Se Sc Se Sc Se Sc Se Sc Se Sc Se Sc Se Sc Se Sc Se Sc Se Sc Se Sc Se Sc Se Sc Se Sc Se Sc Se Sc Se Sc Se Sc Se Sc Se Sc Se Sc Se Sc Se Sc Se Sc Se Sc Se Sc Se Sc Se Sc Se Sc Se Sc Se Sc Se Sc Se Sc Se Sc Se Sc Se Sc Se Sc Se Sc Se Sc Se", "substrate_atoms": 270, "positions_from_the_learned_potential_A": [[-7.08, 4.87, 6.6], [-5.67, 5.7, 6.6], [-5.67, 4.17, 7.13], [-2.86, -1.26, 7.14], [-7.19, 3.76, 7.91], [-4.58, 5.27, 7.92], [-1.31, -0.84, 7.89], [-6.78, 1.48, 7.66], [-3.81, -2.36, 7.94], [-5.77, 0.56, 8.02], [-7.81, 2.39, 8.01], [-2.9, -1.08, 8.85], [-5.62, 4.01, 8.85], [-5.0, 1.02, 9.27], [-8.55, 1.91, 9.27], [-5.61, 5.76, 9.34], [-7.12, 4.85, 9.35], [-8.56, 0.2, 9.82], [-5.0, 2.72, 9.82], [-10.92, -7.66, 10.71], [-7.54, 1.41, 10.71], [-8.51, 2.93, 10.71], [-4.7, -2.35, 10.76], [-5.9, 1.5, 10.72], [-7.83, 4.38, 10.72], [-4.94, 6.26, 10.71], [-5.01, 2.73, 11.61], [-8.55, 0.19, 11.62], [-7.11, 4.85, 12.07], [-5.61, 5.76, 12.09], [-8.55, 1.92, 12.13], [-5.0, 1.02, 12.15], [-5.62, 4.02, 12.6], [-2.91, -1.1, 12.61], [-7.15, 3.83, 13.51], [-4.61, 5.25, 13.51], [-1.37, -0.89, 13.51], [-6.82, 1.49, 13.51], [-3.79, -2.33, 13.51], [-5.73, 0.56, 13.51], [-7.89, 2.44, 13.51], [-2.91, -1.1, 14.41], [-5.62, 4.02, 14.42], [-5.0, 1.02, 14.87], [-8.55, 1.92, 14.88], [-5.61, 5.76, 14.93], [-7.11, 4.85, 14.94], [-8.55, 0.19, 15.4], [-5.01, 2.73, 15.4], [-4.21, 7.66, 16.3], [-7.55, 1.42, 16.3], [-8.51, 2.94, 16.3], [-4.72, -2.35, 16.3], [-5.9, 1.51, 16.3], [-7.84, 4.39, 16.3], [-4.95, 6.27, 16.3], [-5.01, 2.73, 17.2], [-8.55, 0.19, 17.21], [-7.11, 4.85, 17.66], [-5.61, 5.76, 17.68], [-8.55, 1.92, 17.73], [-5.0, 1.02, 17.74], [-5.62, 4.02, 18.19], [-2.91, -1.1, 18.2], [-7.15, 3.84, 19.11], [-4.61, 5.25, 19.12], [-1.36, -0.91, 19.12], [-6.79, 1.49, 19.07], [-3.79, -2.34, 19.1], [-5.72, 0.55, 19.11], [-7.88, 2.43, 19.1], [-2.91, -1.12, 20.01], [-5.62, 4.02, 20.03], [-5.02, 1.01, 20.48], [-8.57, 1.91, 20.44], [-5.61, 5.75, 20.6], [-7.1, 4.84, 20.57], [-8.57, 0.17, 20.96], [-5.01, 2.73, 21.03], [-15.1, -0.02, 21.86], [-7.59, 1.39, 21.89], [-8.59, 2.95, 21.88], [-4.66, -2.36, 22.11], [-5.92, 1.47, 21.91], [-7.84, 4.34, 21.91], [-4.88, 6.27, 21.94], [-4.94, 2.68, 22.79], [-8.62, 0.19, 22.75], [-8.66, 1.84, 23.25], [-4.96, 1.04, 23.32], [-12.95, -2.79, 6.6], [-11.55, -1.96, 6.6], [-11.55, -3.5, 7.13], [-12.94, -1.26, 7.14], [-2.15, 3.76, 7.91], [-10.45, -2.39, 7.92], [-11.4, -0.84, 7.89], [-1.74, 1.48, 7.66], [-2.98, 5.3, 7.94], [-0.73, 0.56, 8.02], [-2.77, 2.39, 8.01], [-12.98, -1.08, 8.85], [-11.49, -3.66, 8.85], [-10.87, -6.65, 9.27], [-3.51, 1.91, 9.27], [-11.48, -1.91, 9.34], [-12.99, -2.82, 9.35], [-3.52, 0.2, 9.82], [-10.88, -4.94, 9.82], [-10.09, 0.01, 10.71], [-2.5, 1.41, 10.71], [-3.47, 2.93, 10.71], [-3.87, 5.32, 10.76], [-0.86, 1.5, 10.72], [-2.79, 4.38, 10.72], [-10.81, -1.41, 10.71], [-10.88, -4.93, 11.61], [-3.51, 0.19, 11.62], [-12.98, -2.82, 12.07], [-11.48, -1.91, 12.09], [-3.51, 1.92, 12.13], [-10.87, -6.65, 12.15], [-11.49, -3.64, 12.6], [-12.99, -1.1, 12.61], [-2.11, 3.83, 13.51], [-10.49, -2.41, 13.51], [-11.45, -0.89, 13.51], [-1.78, 1.49, 13.51], [-2.96, 5.34, 13.51], [-0.69, 0.56, 13.51], [-2.85, 2.44, 13.51], [-12.99, -1.1, 14.41], [-11.49, -3.64, 14.42], [-10.87, -6.65, 14.87], [-3.51, 1.92, 14.88], [-11.48, -1.91, 14.93], [-12.98, -2.82, 14.94], [-3.51, 0.19, 15.4], [-10.88, -4.93, 15.4], [-10.08, -0.0, 16.3], [-2.51, 1.42, 16.3], [-3.47, 2.94, 16.3], [-3.89, 5.32, 16.3], [-0.86, 1.51, 16.3], [-2.8, 4.39, 16.3], [-10.82, -1.4, 16.3], [-10.88, -4.93, 17.2], [-3.51, 0.19, 17.21], [-12.98, -2.82, 17.66], [-11.48, -1.91, 17.68], [-3.51, 1.92, 17.73], [-10.87, -6.65, 17.74], [-11.49, -3.64, 18.19], [-12.99, -1.1, 18.2], [-2.11, 3.83, 19.09], [-10.48, -2.41, 19.1], [-11.44, -0.91, 19.09], [-1.78, 1.47, 19.06], [-2.97, 5.33, 19.08], [-0.69, 0.55, 19.08], [-2.85, 2.43, 19.11], [-12.99, -1.11, 19.97], [-11.49, -3.63, 19.99], [-10.89, -6.63, 20.42], [-3.5, 1.9, 20.47], [-11.5, -1.92, 20.53], [-12.99, -2.82, 20.54], [-3.52, 0.17, 21.0], [-10.89, -4.91, 20.96], [-10.12, -0.05, 21.86], [-2.47, 1.39, 21.9], [-3.42, 2.94, 21.91], [-3.82, 5.32, 22.04], [-0.84, 1.5, 21.83], [-2.85, 4.35, 21.77], [-10.87, -1.42, 21.9], [-10.82, -4.98, 22.72], [-3.49, 0.2, 22.76], [-3.44, 1.86, 23.26], [-10.78, -6.58, 23.2], [-7.91, -2.79, 6.6], [-6.5, -1.96, 6.6], [-6.5, -3.5, 7.13], [-7.9, -1.26, 7.14], [-8.02, -3.9, 7.91], [-5.41, -2.39, 7.92], [-6.35, -0.84, 7.89], [-11.82, 1.48, 7.66], [-8.85, -2.36, 7.94], [-10.82, 0.56, 8.02], [-8.64, -5.28, 8.01], [-7.94, -1.08, 8.85], [-6.45, -3.66, 8.85], [-10.04, 1.02, 9.27], [-9.38, -5.76, 9.27], [-6.44, -1.91, 9.34], [-7.95, -2.82, 9.35], [-13.6, 0.2, 9.82], [-10.05, 2.72, 9.82], [-5.05, 0.01, 10.71], [-12.58, 1.41, 10.71], [-9.34, -4.74, 10.71], [-9.74, -2.35, 10.76], [-10.94, 1.5, 10.72], [-8.66, -3.28, 10.72], [-5.77, -1.41, 10.71], [-10.05, 2.73, 11.61], [-13.59, 0.19, 11.62], [-7.94, -2.82, 12.07], [-6.44, -1.91, 12.09], [-9.38, -5.74, 12.13], [-10.04, 1.02, 12.15], [-6.45, -3.64, 12.6], [-7.95, -1.1, 12.61], [-7.98, -3.83, 13.51], [-5.44, -2.41, 13.51], [-6.41, -0.89, 13.51], [-11.86, 1.49, 13.51], [-8.83, -2.33, 13.51], [-10.78, 0.56, 13.51], [-8.72, -5.23, 13.51], [-7.95, -1.1, 14.41], [-6.45, -3.64, 14.42], [-10.04, 1.02, 14.87], [-9.38, -5.74, 14.88], [-6.44, -1.91, 14.93], [-7.94, -2.82, 14.94], [-13.59, 0.19, 15.4], [-10.05, 2.73, 15.4], [-5.04, -0.0, 16.3], [-12.59, 1.42, 16.3], [-9.34, -4.73, 16.3], [-9.76, -2.35, 16.3], [-10.94, 1.51, 16.3], [-8.67, -3.28, 16.3], [-5.78, -1.4, 16.3], [-10.05, 2.73, 17.2], [-13.59, 0.19, 17.21], [-7.94, -2.82, 17.66], [-6.44, -1.91, 17.68], [-9.38, -5.74, 17.73], [-10.04, 1.02, 17.74], [-6.45, -3.64, 18.19], [-7.95, -1.1, 18.2], [-7.98, -3.82, 19.09], [-5.43, -2.42, 19.1], [-6.4, -0.9, 19.1], [-11.87, 1.47, 19.05], [-8.84, -2.33, 19.09], [-10.78, 0.54, 19.07], [-8.71, -5.22, 19.08], [-7.94, -1.1, 19.98], [-6.46, -3.64, 19.99], [-10.06, 1.0, 20.4], [-9.4, -5.72, 20.42], [-6.42, -1.92, 20.53], [-7.96, -2.8, 20.52], [-13.59, 0.21, 20.9], [-10.09, 2.73, 20.94], [-5.05, -0.05, 21.91], [-12.57, 1.44, 21.79], [-9.31, -4.68, 21.85], [-9.81, -2.36, 22.07], [-10.96, 1.49, 21.73], [-8.69, -3.23, 21.84], [-5.75, -1.45, 21.92], [-10.17, 2.66, 22.73], [-13.54, 0.24, 22.68], [-9.29, -5.74, 23.21], [-10.17, 1.04, 23.2], [-3.68, -1.09, 36.2], [-5.68, 0.83, 36.6], [-5.68, 0.83, 33.81], [-3.69, -1.09, 33.63], [-3.69, -1.07, 30.98], [-5.68, 0.84, 30.98], [-5.68, 0.85, 28.29], [-3.71, -1.05, 28.24], [-3.72, -0.85, 24.84], [-5.86, 0.79, 25.22], [-7.47, -1.09, 36.2], [-9.46, 0.83, 36.6], [-9.46, 0.83, 33.81], [-7.47, -1.09, 33.63], [-7.47, -1.07, 30.98], [-9.46, 0.84, 30.98], [-9.48, 0.83, 28.2], [-7.42, -1.08, 28.23], [-7.35, -2.16, 23.29], [-9.72, 0.45, 25.75], [-7.68, 2.74, 36.2], [-5.47, -3.01, 36.6], [-5.47, -3.01, 33.81], [-7.68, 2.75, 33.63], [-7.68, 2.76, 30.98], [-5.47, -2.99, 30.98], [-5.43, -2.99, 28.02], [-7.67, 2.75, 28.19], [-7.04, 3.43, 23.77], [-5.3, -3.04, 25.31], [-11.03, -4.92, 36.2], [-13.03, -3.01, 36.6], [-13.03, -3.01, 33.81], [-11.03, -4.92, 33.63], [-11.03, -4.91, 30.98], [-13.03, -2.99, 30.98], [-13.05, -2.95, 28.15], [-11.03, -4.87, 28.22], [-10.87, -5.06, 25.08], [-12.97, -2.91, 25.41], [-11.25, -1.09, 36.2], [-13.24, 0.83, 36.6], [-13.24, 0.83, 33.81], [-11.25, -1.09, 33.63], [-11.25, -1.07, 30.98], [-13.25, 0.84, 30.98], [-13.24, 0.82, 28.33], [-11.24, -1.12, 28.32], [-11.57, -0.84, 23.95], [-13.29, 0.59, 25.8], [-7.25, -4.92, 36.2], [-9.25, -3.01, 36.6], [-9.25, -3.01, 33.81], [-7.25, -4.92, 33.63], [-7.25, -4.91, 30.98], [-9.25, -2.99, 30.98], [-9.2, -2.98, 28.05], [-7.24, -4.89, 28.23], [-11.41, 2.41, 24.91], [-9.01, -3.11, 25.41], [-3.9, 2.74, 36.2], [-5.9, 4.66, 36.6], [-5.9, 4.66, 33.81], [-3.9, 2.75, 33.63], [-3.9, 2.76, 30.98], [-5.9, 4.68, 30.98], [-5.94, 4.72, 28.27], [-3.93, 2.79, 28.18], [-4.01, 2.87, 25.17], [-5.85, 4.97, 25.56], [-4.11, 6.58, 36.2], [-1.9, 0.83, 36.6], [-1.9, 0.83, 33.81], [-4.12, 6.58, 33.63], [-4.12, 6.59, 30.98], [-1.9, 0.84, 30.98], [-1.9, 0.85, 28.34], [-4.13, 6.59, 28.3], [-4.15, 6.69, 24.22], [-1.96, 0.87, 25.75]], "relaxed_positions_A": [[-7.08, 4.87, 6.6], [-5.67, 5.7, 6.6], [-5.67, 4.17, 7.13], [-2.86, -1.26, 7.14], [-7.19, 3.76, 7.91], [-4.58, 5.27, 7.92], [-1.31, -0.84, 7.89], [-6.78, 1.48, 7.66], [-3.81, -2.36, 7.94], [-5.77, 0.56, 8.02], [-7.81, 2.39, 8.01], [-2.9, -1.08, 8.85], [-5.62, 4.01, 8.85], [-5.0, 1.02, 9.27], [-8.55, 1.91, 9.27], [-5.61, 5.76, 9.34], [-7.12, 4.85, 9.35], [-8.56, 0.2, 9.82], [-5.0, 2.72, 9.82], [-10.92, -7.66, 10.71], [-7.54, 1.41, 10.71], [-8.51, 2.93, 10.71], [-4.7, -2.35, 10.76], [-5.9, 1.5, 10.72], [-7.83, 4.38, 10.72], [-4.94, 6.26, 10.71], [-5.01, 2.73, 11.61], [-8.55, 0.19, 11.62], [-7.11, 4.85, 12.07], [-5.61, 5.76, 12.09], [-8.55, 1.92, 12.13], [-5.0, 1.02, 12.15], [-5.62, 4.02, 12.6], [-2.91, -1.1, 12.61], [-7.15, 3.83, 13.51], [-4.61, 5.25, 13.51], [-1.37, -0.89, 13.51], [-6.82, 1.49, 13.51], [-3.79, -2.33, 13.51], [-5.73, 0.56, 13.51], [-7.89, 2.44, 13.51], [-2.91, -1.1, 14.41], [-5.62, 4.02, 14.42], [-5.0, 1.02, 14.87], [-8.55, 1.92, 14.88], [-5.61, 5.76, 14.93], [-7.11, 4.85, 14.94], [-8.55, 0.19, 15.4], [-5.01, 2.73, 15.4], [-4.21, 7.66, 16.3], [-7.55, 1.42, 16.3], [-8.51, 2.94, 16.3], [-4.72, -2.35, 16.3], [-5.9, 1.51, 16.3], [-7.84, 4.39, 16.3], [-4.95, 6.27, 16.3], [-5.01, 2.73, 17.2], [-8.55, 0.19, 17.21], [-7.11, 4.85, 17.66], [-5.61, 5.76, 17.68], [-8.55, 1.92, 17.73], [-5.0, 1.02, 17.74], [-5.62, 4.02, 18.19], [-2.91, -1.1, 18.2], [-7.14, 3.84, 19.11], [-4.61, 5.25, 19.12], [-1.37, -0.91, 19.12], [-6.81, 1.5, 19.09], [-3.79, -2.33, 19.11], [-5.74, 0.56, 19.11], [-7.89, 2.44, 19.09], [-2.91, -1.12, 20.02], [-5.61, 4.02, 20.03], [-5.02, 1.0, 20.49], [-8.56, 1.95, 20.45], [-5.6, 5.75, 20.6], [-7.1, 4.84, 20.58], [-8.57, 0.18, 20.97], [-5.01, 2.73, 21.03], [-15.11, -0.04, 21.86], [-7.59, 1.46, 21.87], [-8.6, 3.0, 21.9], [-4.65, -2.3, 22.12], [-5.92, 1.5, 21.93], [-7.84, 4.38, 21.91], [-4.91, 6.24, 21.97], [-4.94, 2.69, 22.83], [-8.7, 0.42, 22.68], [-8.67, 1.9, 23.28], [-4.96, 1.03, 23.32], [-12.95, -2.79, 6.6], [-11.55, -1.96, 6.6], [-11.55, -3.5, 7.13], [-12.94, -1.26, 7.14], [-2.15, 3.76, 7.91], [-10.45, -2.39, 7.92], [-11.4, -0.84, 7.89], [-1.74, 1.48, 7.66], [-2.98, 5.3, 7.94], [-0.73, 0.56, 8.02], [-2.77, 2.39, 8.01], [-12.98, -1.08, 8.85], [-11.49, -3.66, 8.85], [-10.87, -6.65, 9.27], [-3.51, 1.91, 9.27], [-11.48, -1.91, 9.34], [-12.99, -2.82, 9.35], [-3.52, 0.2, 9.82], [-10.88, -4.94, 9.82], [-10.09, 0.01, 10.71], [-2.5, 1.41, 10.71], [-3.47, 2.93, 10.71], [-3.87, 5.32, 10.76], [-0.86, 1.5, 10.72], [-2.79, 4.38, 10.72], [-10.81, -1.41, 10.71], [-10.88, -4.93, 11.61], [-3.51, 0.19, 11.62], [-12.98, -2.82, 12.07], [-11.48, -1.91, 12.09], [-3.51, 1.92, 12.13], [-10.87, -6.65, 12.15], [-11.49, -3.64, 12.6], [-12.99, -1.1, 12.61], [-2.11, 3.83, 13.51], [-10.49, -2.41, 13.51], [-11.45, -0.89, 13.51], [-1.78, 1.49, 13.51], [-2.96, 5.34, 13.51], [-0.69, 0.56, 13.51], [-2.85, 2.44, 13.51], [-12.99, -1.1, 14.41], [-11.49, -3.64, 14.42], [-10.87, -6.65, 14.87], [-3.51, 1.92, 14.88], [-11.48, -1.91, 14.93], [-12.98, -2.82, 14.94], [-3.51, 0.19, 15.4], [-10.88, -4.93, 15.4], [-10.08, -0.0, 16.3], [-2.51, 1.42, 16.3], [-3.47, 2.94, 16.3], [-3.89, 5.32, 16.3], [-0.86, 1.51, 16.3], [-2.8, 4.39, 16.3], [-10.82, -1.4, 16.3], [-10.88, -4.93, 17.2], [-3.51, 0.19, 17.21], [-12.98, -2.82, 17.66], [-11.48, -1.91, 17.68], [-3.51, 1.92, 17.73], [-10.87, -6.65, 17.74], [-11.49, -3.64, 18.19], [-12.99, -1.1, 18.2], [-2.11, 3.84, 19.1], [-10.49, -2.41, 19.1], [-11.45, -0.9, 19.1], [-1.8, 1.48, 19.08], [-2.96, 5.34, 19.09], [-0.71, 0.55, 19.08], [-2.86, 2.43, 19.11], [-12.99, -1.11, 19.98], [-11.49, -3.63, 19.99], [-10.89, -6.64, 20.42], [-3.51, 1.9, 20.49], [-11.49, -1.92, 20.55], [-12.98, -2.82, 20.55], [-3.53, 0.15, 21.0], [-10.9, -4.92, 20.96], [-10.16, -0.04, 21.88], [-2.49, 1.39, 21.9], [-3.42, 2.94, 21.92], [-3.8, 5.32, 22.11], [-0.84, 1.5, 21.83], [-2.83, 4.35, 21.8], [-10.88, -1.42, 21.93], [-10.85, -4.99, 22.72], [-3.5, 0.16, 22.8], [-3.45, 1.85, 23.29], [-10.83, -6.58, 23.22], [-7.91, -2.79, 6.6], [-6.5, -1.96, 6.6], [-6.5, -3.5, 7.13], [-7.9, -1.26, 7.14], [-8.02, -3.9, 7.91], [-5.41, -2.39, 7.92], [-6.35, -0.84, 7.89], [-11.82, 1.48, 7.66], [-8.85, -2.36, 7.94], [-10.82, 0.56, 8.02], [-8.64, -5.28, 8.01], [-7.94, -1.08, 8.85], [-6.45, -3.66, 8.85], [-10.04, 1.02, 9.27], [-9.38, -5.76, 9.27], [-6.44, -1.91, 9.34], [-7.95, -2.82, 9.35], [-13.6, 0.2, 9.82], [-10.05, 2.72, 9.82], [-5.05, 0.01, 10.71], [-12.58, 1.41, 10.71], [-9.34, -4.74, 10.71], [-9.74, -2.35, 10.76], [-10.94, 1.5, 10.72], [-8.66, -3.28, 10.72], [-5.77, -1.41, 10.71], [-10.05, 2.73, 11.61], [-13.59, 0.19, 11.62], [-7.94, -2.82, 12.07], [-6.44, -1.91, 12.09], [-9.38, -5.74, 12.13], [-10.04, 1.02, 12.15], [-6.45, -3.64, 12.6], [-7.95, -1.1, 12.61], [-7.98, -3.83, 13.51], [-5.44, -2.41, 13.51], [-6.41, -0.89, 13.51], [-11.86, 1.49, 13.51], [-8.83, -2.33, 13.51], [-10.78, 0.56, 13.51], [-8.72, -5.23, 13.51], [-7.95, -1.1, 14.41], [-6.45, -3.64, 14.42], [-10.04, 1.02, 14.87], [-9.38, -5.74, 14.88], [-6.44, -1.91, 14.93], [-7.94, -2.82, 14.94], [-13.59, 0.19, 15.4], [-10.05, 2.73, 15.4], [-5.04, -0.0, 16.3], [-12.59, 1.42, 16.3], [-9.34, -4.73, 16.3], [-9.76, -2.35, 16.3], [-10.94, 1.51, 16.3], [-8.67, -3.28, 16.3], [-5.78, -1.4, 16.3], [-10.05, 2.73, 17.2], [-13.59, 0.19, 17.21], [-7.94, -2.82, 17.66], [-6.44, -1.91, 17.68], [-9.38, -5.74, 17.73], [-10.04, 1.02, 17.74], [-6.45, -3.64, 18.19], [-7.95, -1.1, 18.2], [-7.98, -3.82, 19.09], [-5.44, -2.41, 19.11], [-6.41, -0.9, 19.11], [-11.88, 1.48, 19.07], [-8.84, -2.32, 19.08], [-10.79, 0.55, 19.07], [-8.72, -5.22, 19.08], [-7.95, -1.1, 19.99], [-6.46, -3.63, 19.99], [-10.06, 1.02, 20.41], [-9.39, -5.72, 20.43], [-6.44, -1.93, 20.55], [-7.97, -2.8, 20.52], [-13.6, 0.2, 20.93], [-10.11, 2.73, 20.96], [-5.07, -0.08, 21.95], [-12.6, 1.44, 21.8], [-9.33, -4.69, 21.87], [-9.81, -2.36, 22.06], [-10.99, 1.51, 21.75], [-8.71, -3.24, 21.84], [-5.81, -1.46, 21.97], [-10.24, 2.71, 22.75], [-13.57, 0.23, 22.7], [-9.29, -5.76, 23.25], [-10.24, 1.06, 23.24], [-3.65, -1.19, 36.28], [-5.65, 0.72, 36.68], [-5.65, 0.72, 33.88], [-3.65, -1.19, 33.71], [-3.65, -1.18, 31.05], [-5.65, 0.74, 31.05], [-5.64, 0.75, 28.29], [-3.68, -1.14, 28.3], [-3.76, -0.86, 24.94], [-5.89, 0.76, 25.25], [-7.43, -1.19, 36.28], [-9.43, 0.72, 36.68], [-9.43, 0.72, 33.88], [-7.43, -1.19, 33.71], [-7.43, -1.18, 31.05], [-9.43, 0.74, 31.05], [-9.43, 0.68, 28.13], [-7.38, -1.19, 28.3], [-7.13, -2.74, 23.32], [-9.75, 0.08, 25.77], [-7.64, 2.64, 36.28], [-5.43, -3.11, 36.68], [-5.43, -3.11, 33.88], [-7.65, 2.64, 33.71], [-7.64, 2.65, 31.05], [-5.43, -3.09, 31.05], [-5.4, -3.09, 28.06], [-7.65, 2.64, 28.28], [-7.0, 3.48, 23.78], [-5.2, -3.17, 25.39], [-10.99, -5.03, 36.28], [-12.99, -3.11, 36.68], [-12.99, -3.11, 33.88], [-11.0, -5.02, 33.71], [-11.0, -5.01, 31.05], [-12.99, -3.09, 31.05], [-12.98, -3.07, 28.12], [-10.98, -4.96, 28.28], [-10.78, -5.15, 25.14], [-12.83, -3.07, 25.48], [-11.21, -1.19, 36.28], [-13.21, 0.72, 36.68], [-13.21, 0.72, 33.88], [-11.21, -1.19, 33.71], [-11.21, -1.18, 31.05], [-13.21, 0.74, 31.05], [-13.23, 0.73, 28.34], [-11.22, -1.21, 28.44], [-11.72, -0.93, 23.95], [-13.32, 0.45, 25.83], [-7.21, -5.03, 36.28], [-9.21, -3.11, 36.68], [-9.21, -3.11, 33.88], [-7.22, -5.02, 33.71], [-7.22, -5.01, 31.05], [-9.21, -3.09, 31.05], [-9.15, -3.08, 28.02], [-7.18, -5.02, 28.26], [-11.37, 2.2, 25.05], [-8.86, -3.26, 25.45], [-3.86, 2.64, 36.28], [-5.86, 4.56, 36.68], [-5.86, 4.56, 33.88], [-3.86, 2.64, 33.71], [-3.86, 2.65, 31.05], [-5.86, 4.57, 31.05], [-5.92, 4.63, 28.31], [-3.89, 2.71, 28.24], [-3.96, 2.83, 25.25], [-5.8, 4.92, 25.65], [-4.08, 6.47, 36.28], [-1.86, 0.72, 36.68], [-1.86, 0.72, 33.88], [-4.08, 6.48, 33.71], [-4.08, 6.49, 31.05], [-1.87, 0.74, 31.05], [-1.88, 0.77, 28.33], [-4.1, 6.49, 28.38], [-4.33, 6.72, 24.17], [-1.94, 0.81, 25.76]], "largest_force_eV_per_A": 0.045}, "notes_on_the_results": {"warnings": ["Alone, the slab of B₄C has states deep in its gap, as a face that isn't fully reconstructed does. Its bare levels, the dipole and the work may therefore be far from a real surface's, and so may the line-up where the crystals hardly bond.", "The joined cell has rearranged, moving an atom of Sc in ScSe by 2.8 Å, and another search could end elsewhere.", "The crystals have begun to react or mix, and the values include that. These atoms have lost at least half of their shortest bonds to their own crystal, and are bonded to the other: 1 Sc of ScSe (from Se to C).", "Alone, the slab of B₄C has rearranged, moving an atom of B by 1.9 Å. Its bare levels are that slab's, and the work is measured against it.", "The method joins the film to the table's slab again only where under 0.5 J/m² of work is left, so this joined cell is the search's own, and may not be the lowest. A lower one would have a higher work, and could have another line-up and dipole.", "The comparison with measurements had each search's own bare slabs and joined cell, so it doesn't test a work that is found this way."]}, "run_times": ["structure search with the learned potential PET-MAD and D3 (350 atoms): 1,545 s on 16 vCPUs (AMD EPYC).", "r²SCAN+rVV10 potentials and edges of a bulk crystal in our DFT code (15 atoms): 5 s on 16 vCPUs (AMD EPYC).", "HSE06 band edges of a bulk crystal in our DFT code (15 atoms): 6 s on 16 vCPUs (AMD EPYC).", "r²SCAN+rVV10 relaxation of a slab in our DFT code, 5 runs (80 to 350 atoms): 95 to 1,983 s each on 16 vCPUs (Intel Xeon).", "r²SCAN+rVV10 single point of a slab in our DFT code, 2 runs (350 atoms): 461 to 618 s each on 60 vCPUs (AMD EPYC).", "r²SCAN+rVV10 single point of a slab in our DFT code, 3 runs (80 to 270 atoms): 208 to 340 s each on 16 vCPUs (Intel Xeon).", "r²SCAN+rVV10 single point of the table's slab in our DFT code (270 atoms): 160 s on 16 vCPUs (AMD EPYC).", "HSE06 band edges of B₄C, at listed points and over the zone, in our DFT code (15 atoms): 14 s on 16 vCPUs (AMD EPYC)."]}